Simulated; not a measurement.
{"series": "Ordered monolayers: R = benzyl; bare Ir(111); 3.93 molecules per nm²", "what_changes": "the head", "about": "These values are gathered from the members' own records, and the series may have further members that aren't given here. A pair of members is compared in the methods that have both. The methods disagree on it if two put it in opposite orders, each by more than any stated margin, and it's otherwise too close to tell if one is within that margin. Signs are counted likewise. A percentage is null where the mean size is within the margin. Agreement between methods doesn't show that they're right.", "quantities": [{"quantity": "the energy of the equation, per molecule, in eV"}, {"quantity": "the change of work function, in eV", "methods_and_checks": ["Plane-wave PAW DFT in VASP 6.6.1, at 0 K with no vibrations. rev-vdW-DF2 relaxed the structures, and r²SCAN+rVV10, optB88-vdW and BEEF-vdW are single points on those. These calculations missed our marks against measured monolayers, as their changes of work function are off by 69 to 87%, mostly too negative, and their energies are unchecked. A second, harder search of 55 random layers found a packing over 0.1 eV lower for 3 of them, by up to 0.3 eV (16%). It moved their changes of work function, which depend strongly on the packing, by about 0.14 eV (12%) on average, and by up to 1.6 eV."], "members": [{"member": "R–COOH → RCOO* + ½ H₂", "rev-vdW-DF2": -1.82, "r²SCAN+rVV10": -1.81, "optB88-vdW": -1.77, "BEEF-vdW": -1.66}, {"member": "R–PO(OH)₂ → RPO₃H* + ½ H₂", "rev-vdW-DF2": -2.27, "r²SCAN+rVV10": -2.24, "optB88-vdW": -2.22, "BEEF-vdW": -2.1}, {"member": "R–SH → RS* + ½ H₂", "rev-vdW-DF2": -1.9, "r²SCAN+rVV10": -1.88, "optB88-vdW": -1.86, "BEEF-vdW": -1.74}], "agreement": {"margin": 0.3, "all methods": {"on_each_member's_sign": {"agree": 3, "disagree": 0}, "on_each_pair's_order": {"agree": 2, "disagree": 0, "too_close_to_tell": 1}}, "r²SCAN+rVV10 against rev-vdW-DF2": {"on_each_member's_sign": {"agree": 3, "disagree": 0}, "on_each_pair's_order": {"agree": 2, "disagree": 0, "too_close_to_tell": 1}, "mean_difference": 0.02, "mean_absolute_difference_as_percent_of_the_mean_size": 1.0, "mean_absolute_difference_in_changes_between_members_as_percent_of_their_mean_size": null}, "optB88-vdW against rev-vdW-DF2": {"on_each_member's_sign": {"agree": 3, "disagree": 0}, "on_each_pair's_order": {"agree": 2, "disagree": 0, "too_close_to_tell": 1}, "mean_difference": 0.0467, "mean_absolute_difference_as_percent_of_the_mean_size": 2.3, "mean_absolute_difference_in_changes_between_members_as_percent_of_their_mean_size": null}, "BEEF-vdW against rev-vdW-DF2": {"on_each_member's_sign": {"agree": 3, "disagree": 0}, "on_each_pair's_order": {"agree": 2, "disagree": 0, "too_close_to_tell": 1}, "mean_difference": 0.163, "mean_absolute_difference_as_percent_of_the_mean_size": 8.2, "mean_absolute_difference_in_changes_between_members_as_percent_of_their_mean_size": null}}}]}